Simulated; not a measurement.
{"material": "amorphous As₃₂Ge₁₈Se₅₀", "family": "chalcogenide glasses", "design": {"Ge": 18, "As": 32, "Sb": 0, "Si": 0, "Ga": 0, "chalcogens": {"Se": 100}}, "nominal_atomic_percent": {"As": 32, "Ge": 18, "Se": 50.0}, "method": "One small cell of this glass, which a learned potential quenched from the melt. r²SCAN-D3 in the DFT code relaxed the atoms without spin, in a cell whose volume the potential had set, and HSE06 was run on the result. A gap lies between a cell's highest filled and lowest empty levels at Γ. The gap without tail states leaves about four orbitals per hundred atoms out of each band. The formation energy is from the elements' crystals, with no correction. The quench is many orders of magnitude faster than any real melt's, and the glass has no hydrogen or pores, so a deposited film may be denser or lighter. This composition may crystallise or unmix when it is really melted. In tests r²SCAN-D3 lowered the potential's resting cells by 20 to 75 meV/atom, so the potential's structures are approximate.", "check_against_measurements": "None of these values has been checked against measurements.", "atoms_in_the_cell": {"As": 26, "Ge": 14, "Se": 40}, "shows_crystalline_order": false, "formation_energy_ev_per_atom": -0.068, "r2scan_gap_ev": 0.842, "r2scan_gap_without_tail_states_ev": 1.668, "hse06_gap_ev": 1.181, "hse06_gap_without_tail_states_ev": 2.155, "relaxation": {"converged": true, "steps": 20, "energy_change_ev": -2.263, "largest_force_left_ev_per_angstrom": 0.029}, "structure_from_the_learned_potential": {"cubic_cell_side_angstrom": 13.393, "positions_angstrom": {"As": [[3.962, 5.295, 10.315], [10.661, 9.817, 4.963], [9.962, 8.774, 8.394], [8.732, 12.033, 7.041], [7.635, 7.708, 1.747], [2.053, 8.842, 4.497], [3.238, 9.364, 7.78], [2.018, 10.21, 1.31], [13.017, 8.426, 6.996], [6.871, 3.926, 3.155], [0.199, 7.224, 4.902], [4.114, 12.993, 0.945], [1.321, 10.181, 6.451], [10.408, 6.541, 2.949], [9.97, 2.111, 7.29], [5.868, 2.636, 9.274], [10.723, 13.237, 8.03], [13.335, 11.196, 2.353], [12.023, 8.393, 3.4], [4.98, 2.708, 4.334], [2.746, 3.48, 7.275], [3.706, 7.701, 5.953], [1.372, 8.52, 11.805], [3.411, 2.94, 9.644], [8.863, 1.376, 11.267], [6.327, 1.116, 11.226]], "Ge": [[4.779, 6.543, 0.283], [6.028, 7.163, 3.491], [6.379, 9.548, 0.733], [6.844, 1.049, 4.686], [7.94, 11.52, 9.319], [12.09, 4.933, 13.388], [3.909, 13.092, 8.288], [13.017, 12.253, 11.943], [0.606, 0.14, 1.938], [9.52, 11.148, 1.338], [0.728, 0.376, 7.74], [12.383, 6.692, 9.985], [12.192, 3.35, 2.497], [7.089, 13.249, 2.483]], "Se": [[2.81, 0.229, 2.845], [8.616, 2.519, 4.062], [12.658, 1.3, 3.531], [5.508, 11.288, 2.231], [4.949, 3.936, 6.397], [2.465, 1.228, 6.285], [0.465, 0.878, 13.118], [0.764, 6.817, 8.361], [7.793, 9.163, 9.423], [0.546, 4.554, 1.475], [7.179, 0.463, 6.993], [10.204, 6.472, 9.079], [5.854, 12.316, 10.312], [9.632, 12.5, 10.78], [9.335, 8.179, 6.12], [11.411, 4.73, 4.28], [8.22, 10.339, 12.887], [10.647, 3.176, 0.706], [13.182, 2.162, 8.988], [12.401, 12.807, 6.377], [3.312, 5.006, 12.606], [8.804, 10.215, 3.425], [11.822, 10.78, 0.522], [7.085, 5.983, 0.167], [12.88, 4.692, 11.177], [10.894, 6.892, 0.53], [1.166, 8.042, 0.773], [4.04, 6.307, 2.556], [1.853, 10.917, 12.315], [4.569, 11.146, 6.912], [9.276, 2.955, 9.462], [9.243, 0.068, 1.396], [5.743, 1.353, 1.162], [7.287, 5.641, 4.787], [4.665, 8.744, 12.72], [1.754, 12.321, 9.283], [5.541, 8.916, 4.995], [6.295, 4.7, 10.448], [12.157, 3.234, 7.16], [12.439, 8.737, 11.179]]}}, "structure_relaxed_by_dft": {"cubic_cell_side_angstrom": 13.393, "positions_angstrom": {"As": [[4.328, 5.236, 10.181], [10.674, 9.62, 4.963], [10.096, 8.823, 8.322], [8.807, 11.987, 7.23], [7.7, 7.886, 1.769], [1.788, 8.936, 4.168], [2.865, 9.596, 7.398], [1.74, 10.104, 1.75], [12.913, 7.988, 6.581], [7.323, 3.647, 3.332], [0.216, 7.025, 4.39], [4.257, 12.685, 1.038], [0.812, 10.11, 6.129], [10.274, 6.467, 2.674], [9.602, 2.165, 8.166], [6.103, 2.505, 9.048], [10.698, 13.253, 8.251], [13.006, 11.294, 2.434], [11.849, 8.312, 3.224], [5.207, 2.509, 4.257], [2.859, 3.52, 7.186], [3.489, 7.861, 5.667], [1.42, 8.657, 11.883], [3.66, 2.887, 9.495], [8.456, 1.232, 11.838], [6.072, 0.997, 11.044]], "Ge": [[4.885, 6.569, 0.217], [6.17, 7.085, 3.504], [6.266, 9.671, 0.891], [7.072, 0.952, 4.844], [8.092, 11.5, 9.551], [12.232, 4.967, 13.217], [3.65, 13.179, 8.068], [12.925, 12.132, 11.854], [0.617, 0.06, 1.781], [9.481, 11.568, 1.458], [0.436, 0.603, 7.478], [12.571, 6.804, 9.827], [12.343, 3.336, 2.283], [7.381, 12.894, 2.819]], "Se": [[2.79, 0.076, 2.772], [8.88, 2.515, 4.801], [13.085, 1.503, 3.477], [4.993, 10.89, 2.513], [4.998, 4.003, 6.181], [2.423, 1.302, 6.201], [0.435, 0.75, 12.946], [0.849, 6.678, 8.121], [8.247, 9.156, 9.848], [0.689, 4.564, 1.27], [6.896, 0.081, 7.051], [10.376, 6.532, 9.023], [5.905, 12.12, 10.274], [9.597, 12.667, 11.066], [9.125, 8.246, 6.176], [11.3, 4.669, 3.941], [7.857, 11.009, 13.133], [10.913, 3.065, 0.412], [13.244, 2.373, 8.96], [11.945, 0.017, 6.161], [3.523, 5.014, 12.477], [8.839, 10.507, 3.55], [11.678, 10.81, 0.508], [7.215, 6.13, 0.21], [13.293, 4.959, 11.101], [10.896, 6.83, 0.297], [1.079, 8.004, 0.822], [4.158, 6.303, 2.499], [1.703, 10.995, 12.386], [4.105, 11.375, 6.436], [9.613, 2.846, 10.474], [9.593, 0.413, 2.054], [5.997, 0.928, 1.345], [7.434, 5.542, 4.779], [4.749, 8.777, 12.67], [1.354, 12.372, 8.903], [5.611, 8.752, 5.122], [6.597, 4.458, 10.42], [11.607, 3.41, 7.648], [12.556, 8.856, 10.993]]}}, "run_times": ["a learned potential's quench at 0.5 K/ps in LAMMPS, 4 melts to a run, 4 runs (400 atoms): 5,649 to 5,680 s each on 4 vCPUs (AMD EPYC).", "a learned potential's quench of 6 small cells in LAMMPS (82 atoms): 491 s on 4 vCPUs (AMD EPYC).", "r²SCAN-D3 relaxation, 6 runs (80 to 82 atoms): 139 to 354 s each on 16 vCPUs (AMD EPYC, Intel Xeon).", "r²SCAN-D3 single point, 6 runs (80 to 82 atoms): 11 to 24 s each on 16 vCPUs (AMD EPYC, Intel Xeon).", "HSE06 single point, 6 runs (80 to 82 atoms): 30 to 77 s each on 16 vCPUs (AMD EPYC, Intel Xeon)."]}